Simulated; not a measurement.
{"series": "Thermal ALD from MoCl4 and Si2H6", "what_changes": "the film or its face", "about": "These values are gathered from the members' own records, and the series may have further members that aren't given here. A pair of members is compared in the methods that have both. The methods disagree on it if two put it in opposite orders, each by more than any stated margin, and it's otherwise too close to tell if one is within that margin. Signs are counted likewise. A percentage is null where the mean size is within the margin. Agreement between methods doesn't show that they're right.", "quantities": [{"quantity": "the lowest temperature at which the film grows, limited or not, in K", "methods_and_checks": ["Our own mean-field simulations of thermal ALD on one face of the film, every 25 °C from 50 to 650 °C, with rate constants from plane-wave DFT: rev-vdW-DF2's structures and vibrations, and each functional's single points. Doses are 10 Pa of the precursor for 2 s and 100 Pa of each co-reactant for 10 s. optB88-vdW is close kin to rev-vdW-DF2, and RPBE has no dispersion, which can give a molecule a false barrier to landing. The model has only the film's own surface and buries free carbon only where a quantity says so, so it can miss the decomposition that ends a real window. It assumes that by-products never return, so that an uphill cycle can run, that a dose of Si or B limits itself, and that just one layer of a compound film can react in a cycle, and mixes freely. It also assumes that H and a co-reactant's own species don't crowd the precursor's, though in DFT's layers they do. Many windows rest on that, so a note gives rev-vdW-DF2's value with shared crowding where it differs. Each cycle has its own list of steps, whose choice can change a carbon-bearing precursor's growth hundreds of times, and decide whether there is any. A full layer can jam, since a step's products need their whole size in it, which can give a false lack of growth. Growth can be very sensitive to those sizes: making one residue 7% smaller cut one cycle's a hundredfold, and giving fragments that differ only in H their own sizes, in place of one, moved some onsets by over 200 K, in several functionals alike. Growth counts as the film's where it's near its composition, the precursor doesn't go on depositing with its residues, and no one foreign solid stays favoured, with over one atom a nm² of its foreign elements on the face, through all the doses (in unlimited growth, the precursor's) of the last cycle, or of most of the last ones where they swing. One usually is after some dose, so a real film may be impure. Growth doesn't count as self-limited where a longer dose of the precursor, or of a co-reactant with Al or Zn, was found to raise the deposit steeply, to several layers. All four functionals put every checked deposition from a halide, a carbonyl or RuO4 too far uphill, by about half of its enthalpy's mean size, so a lack of growth, or etching, may be false even where they agree. This model missed our pass mark against published processes (70% of each outcome right, and temperatures within 50 K, better than guessing their median and 75% in order). So did an earlier version, whose cases guided its changes. It ran at its own doses, on flat faces, and is fitted to no case, but wasn't built blind to any. Growth counted, self-limited or not, at any temperature that the paper tried, unless one foreign solid stayed favoured. The figures are rev-vdW-DF2's. Its new cases are too few for a pass. Of 6 processes that grew the metal, it grew it in 3, but all of those are just old cases with one more dose. In 6 that grew an oxide or a nitride, it grew no metal, but nothing else either. For 7 precursors, its temperatures of decomposition were a mean 219 K from the published ones (42% of the absolute temperature; +162 K with its sign), or 120 K (23%; +40 K) if their carbon can become graphite, against 85 K for guessing their median. Many of the published ones are only upper bounds, and one is disputed. On the old cases, which are no test of the changes, it grew the metal in 19 of the 24 that did (RPBE in 4, and rev-vdW-DF2 in 2 if every adsorbate crowds every other), and wrongly in 3 of the 11 that didn't. It was off by 78 K (16%; +58 K) in 18 lowest reported temperatures of growth, against 47 K for guessing, and by 267 K (50%; +255 K) in 8 of decomposition, or 126 K (24%; +37 K) with graphite, against 86 K. Temperatures outside 50 to 650 °C count as those ends, and without graphite 9 of the 15 precursors didn't decompose below 650 °C. Most of the processes that grew the metal burn the ligands of Ru, Rh or Ir, and none confirms the model's growth from a chloride, or of a silicide or an aluminide. The model also missed our pass mark on published processes for Co, Cu, Ni, Pt, W and four nitrides, with no silicide or aluminide among them. They were listed beforehand, but the model was then changed after runs on closely related cycles, and a few weren't calculated. In rev-vdW-DF2 it grew the metal in 13 of 15 that did (7 if every adsorbate crowds every other, and 4 in RPBE), though two of those were only a Cu precursor's own decomposition. The count stayed at 13 until more of nitrogen's steps were added, which made it 14, but that came after these results had been seen, so the gain is no test. It grew the metal in just 2 of 12 more that had been set aside as poorer tests. It grew a conducting nitride in 2 of 10 that did, and only from 450 °C. Of 28 that gave an oxide, another nitride or nothing, it wrongly grew the conductor in 11 (4 with that crowding), and nothing in 14. With O₂ or O₃ as the only co-reactant, all 12 processes of Co, Cu, Ni and W really gave oxides, but it gave the metal in 7. It was off by a mean 122 K (23% of the absolute temperature; +89 K with its sign) in 11 lowest reported temperatures of growth, most of all on the nitrides, against 79 K for guessing their median. In 11 temperatures of decomposition, many only bounds and none on Cu or Ni, it was off by 264 K (51%; +264 K), or 135 K (26%; +84 K) with graphite, against 66 K. Those figures count as 650 °C the 2 that didn't grow below that, and the 7 that didn't decompose (1 with graphite)."], "members": [{"member": "Mo(110)", "note": "With shared crowding, none. The cycles already deposit from 423 K in rev-vdW-DF2 (solid MoSi2), 448 K in r²SCAN+rVV10 (solid MoSi2), 398 K in optB88-vdW (solid MoSi2) and 323 K in RPBE (solid Mo5Si3), and only the favouring of that solid keeps this from counting. How much of it would form wasn't calculated. At 400 °C rev-vdW-DF2 favours solid MoSi2 after Si2H6, by 0.58 eV an atom. The model keeps such atoms on top, for another dose to remove, so a real film may be less pure, or that solid. MoCl3 leaves as fast as its vapour pressure in the model allows at 350 °C in rev-vdW-DF2; 350 to 400 °C in r²SCAN+rVV10; 375 to 400 °C in optB88-vdW. That rate is an upper bound, and the pressure can be several powers of ten off, so any etching, onset or end of growth there is unsure.", "rev-vdW-DF2": 673.0, "r²SCAN+rVV10": 773.0, "optB88-vdW": 623.0, "RPBE": 598.0}, {"member": "Mo(111)", "note": "The cycles already deposit from 473 K in rev-vdW-DF2 (solid MoSi2), 498 K in r²SCAN+rVV10 (solid MoSi2), 473 K in optB88-vdW (solid MoSi2) and 473 K in RPBE (solid MoSi2), and only the favouring of that solid keeps this from counting. How much of it would form wasn't calculated. At 400 °C rev-vdW-DF2 favours solid MoSi2 after Si2H6, by 0.66 eV an atom. The model keeps such atoms on top, for another dose to remove, so a real film may be less pure, or that solid. MoCl3 leaves as fast as its vapour pressure in the model allows at 350 to 425 °C in r²SCAN+rVV10; 375 °C in optB88-vdW. That rate is an upper bound, and the pressure can be several powers of ten off, so any etching, onset or end of growth there is unsure. Such swings need the model's uniform layer, and may not be real.", "rev-vdW-DF2": 648.0, "r²SCAN+rVV10": 748.0, "optB88-vdW": 623.0, "RPBE": 598.0}, {"member": "Mo(321)", "note": "With shared crowding, 398 K. The cycles already deposit from 323 K in rev-vdW-DF2 (solid MoSi2), 323 K in r²SCAN+rVV10 (solid MoSi2), 323 K in optB88-vdW (solid MoSi2) and 323 K in RPBE (solid Mo3Si), and only the favouring of that solid keeps this from counting. How much of it would form wasn't calculated. At 350 °C rev-vdW-DF2 favours solid MoCl2 after MoCl4, by 0.06 eV an atom; and MoSi2 after Si2H6, by 1.06 eV an atom. The model keeps such atoms on top, for another dose to remove, so a real film may be less pure, or that solid. In the model all sites are alike, and each fragment and top has the best place that was found, so on this face every site can act as the step's edge, and the terraces have no paths of their own. MoCl3 leaves as fast as its vapour pressure in the model allows at 350 to 375 °C in r²SCAN+rVV10. That rate is an upper bound, and the pressure can be several powers of ten off, so any etching, onset or end of growth there is unsure.", "rev-vdW-DF2": 573.0, "r²SCAN+rVV10": 698.0, "optB88-vdW": 523.0, "RPBE": 548.0}, {"member": "Mo₃Si(110)", "note": "None up to 923 K in rev-vdW-DF2, r²SCAN+rVV10, optB88-vdW and RPBE."}, {"member": "Mo₅Si₃(110)", "note": "None up to 923 K in rev-vdW-DF2, r²SCAN+rVV10, optB88-vdW and RPBE. MoCl3 leaves as fast as its vapour pressure in the model allows at 350 to 400 °C in rev-vdW-DF2; 350 to 425 °C in r²SCAN+rVV10; 375 to 425 °C in optB88-vdW. That rate is an upper bound, and the pressure can be several powers of ten off, so any etching, onset or end of growth there is unsure."}, {"member": "hexagonal MoSi₂(10-11)", "note": "None up to 923 K in RPBE. With shared crowding, 523 K. At 300 °C rev-vdW-DF2 favours solid MoCl2 after MoCl4, by 0.08 eV an atom. The model keeps such atoms on top, for another dose to remove, so a real film may be less pure, or that solid. Near or below the simulated amounts of Cl*, DFT's layers rebuild the face or react, so their saturation is unsure, and a real face may go on reacting.", "rev-vdW-DF2": 448.0, "r²SCAN+rVV10": 448.0, "optB88-vdW": 448.0}, {"member": "tetragonal MoSi₂(110)", "note": "With shared crowding, 523 K. MoCl3 leaves as fast as its vapour pressure in the model allows at 350 °C in rev-vdW-DF2; 350 to 450 °C in r²SCAN+rVV10. That rate is an upper bound, and the pressure can be several powers of ten off, so any etching, onset or end of growth there is unsure.", "rev-vdW-DF2": 473.0, "r²SCAN+rVV10": 523.0, "optB88-vdW": 448.0, "RPBE": 423.0}, {"member": "tetragonal MoSi₂(112)", "note": "None up to 923 K in RPBE. With shared crowding, 798 K. At 350 °C rev-vdW-DF2 favours solid MoCl2 after MoCl4, by 0.08 eV an atom. The model keeps such atoms on top, for another dose to remove, so a real film may be less pure, or that solid. In rev-vdW-DF2 at 300 to 400 °C a dose converts or removes nearly all of the main solid in the one layer within reach, so with a deeper reach it might go on. Near or below the simulated amounts of Si*, DFT's layers rebuild the face or react, so their saturation is unsure, and a real face may go on reacting.", "rev-vdW-DF2": 573.0, "r²SCAN+rVV10": 623.0, "optB88-vdW": 573.0}], "agreement": {"margin": 25.0, "all methods but RPBE": {"on_each_member's_sign": {"agree": 6, "disagree": 0}, "on_each_pair's_order": {"agree": 12, "disagree": 1, "too_close_to_tell": 2}}, "all methods": {"on_each_member's_sign": {"agree": 6, "disagree": 0}, "on_each_pair's_order": {"agree": 12, "disagree": 1, "too_close_to_tell": 2}}, "r²SCAN+rVV10 against rev-vdW-DF2": {"on_each_member's_sign": {"agree": 6, "disagree": 0}, "on_each_pair's_order": {"agree": 12, "disagree": 0, "too_close_to_tell": 3}, "mean_difference": 70.8, "mean_absolute_difference_as_percent_of_the_mean_size": 12.5, "mean_absolute_difference_in_changes_between_members_as_percent_of_their_mean_size": 50.0}, "optB88-vdW against rev-vdW-DF2": {"on_each_member's_sign": {"agree": 6, "disagree": 0}, "on_each_pair's_order": {"agree": 12, "disagree": 0, "too_close_to_tell": 3}, "mean_difference": -25.0, "mean_absolute_difference_as_percent_of_the_mean_size": 4.4, "mean_absolute_difference_in_changes_between_members_as_percent_of_their_mean_size": 24.2}, "RPBE against rev-vdW-DF2": {"on_each_member's_sign": {"agree": 4, "disagree": 0}, "on_each_pair's_order": {"agree": 5, "disagree": 0, "too_close_to_tell": 1}, "mean_difference": -50.0, "mean_absolute_difference_as_percent_of_the_mean_size": 8.4, "mean_absolute_difference_in_changes_between_members_as_percent_of_their_mean_size": 22.2}}}, {"quantity": "the width of the film's window of self-limited growth up to 400 °C, in K (25 for each temperature in it)", "methods_and_checks": ["Our own mean-field simulations of thermal ALD on one face of the film, every 25 °C from 50 to 650 °C, with rate constants from plane-wave DFT: rev-vdW-DF2's structures and vibrations, and each functional's single points. Doses are 10 Pa of the precursor for 2 s and 100 Pa of each co-reactant for 10 s. optB88-vdW is close kin to rev-vdW-DF2, and RPBE has no dispersion, which can give a molecule a false barrier to landing. The model has only the film's own surface and buries free carbon only where a quantity says so, so it can miss the decomposition that ends a real window. It assumes that by-products never return, so that an uphill cycle can run, that a dose of Si or B limits itself, and that just one layer of a compound film can react in a cycle, and mixes freely. It also assumes that H and a co-reactant's own species don't crowd the precursor's, though in DFT's layers they do. Many windows rest on that, so a note gives rev-vdW-DF2's value with shared crowding where it differs. Each cycle has its own list of steps, whose choice can change a carbon-bearing precursor's growth hundreds of times, and decide whether there is any. A full layer can jam, since a step's products need their whole size in it, which can give a false lack of growth. Growth can be very sensitive to those sizes: making one residue 7% smaller cut one cycle's a hundredfold, and giving fragments that differ only in H their own sizes, in place of one, moved some onsets by over 200 K, in several functionals alike. Growth counts as the film's where it's near its composition, the precursor doesn't go on depositing with its residues, and no one foreign solid stays favoured, with over one atom a nm² of its foreign elements on the face, through all the doses (in unlimited growth, the precursor's) of the last cycle, or of most of the last ones where they swing. One usually is after some dose, so a real film may be impure. Growth doesn't count as self-limited where a longer dose of the precursor, or of a co-reactant with Al or Zn, was found to raise the deposit steeply, to several layers. All four functionals put every checked deposition from a halide, a carbonyl or RuO4 too far uphill, by about half of its enthalpy's mean size, so a lack of growth, or etching, may be false even where they agree. This model missed our pass mark against published processes (70% of each outcome right, and temperatures within 50 K, better than guessing their median and 75% in order). So did an earlier version, whose cases guided its changes. It ran at its own doses, on flat faces, and is fitted to no case, but wasn't built blind to any. Growth counted, self-limited or not, at any temperature that the paper tried, unless one foreign solid stayed favoured. The figures are rev-vdW-DF2's. Its new cases are too few for a pass. Of 6 processes that grew the metal, it grew it in 3, but all of those are just old cases with one more dose. In 6 that grew an oxide or a nitride, it grew no metal, but nothing else either. For 7 precursors, its temperatures of decomposition were a mean 219 K from the published ones (42% of the absolute temperature; +162 K with its sign), or 120 K (23%; +40 K) if their carbon can become graphite, against 85 K for guessing their median. Many of the published ones are only upper bounds, and one is disputed. On the old cases, which are no test of the changes, it grew the metal in 19 of the 24 that did (RPBE in 4, and rev-vdW-DF2 in 2 if every adsorbate crowds every other), and wrongly in 3 of the 11 that didn't. It was off by 78 K (16%; +58 K) in 18 lowest reported temperatures of growth, against 47 K for guessing, and by 267 K (50%; +255 K) in 8 of decomposition, or 126 K (24%; +37 K) with graphite, against 86 K. Temperatures outside 50 to 650 °C count as those ends, and without graphite 9 of the 15 precursors didn't decompose below 650 °C. Most of the processes that grew the metal burn the ligands of Ru, Rh or Ir, and none confirms the model's growth from a chloride, or of a silicide or an aluminide. The model also missed our pass mark on published processes for Co, Cu, Ni, Pt, W and four nitrides, with no silicide or aluminide among them. They were listed beforehand, but the model was then changed after runs on closely related cycles, and a few weren't calculated. In rev-vdW-DF2 it grew the metal in 13 of 15 that did (7 if every adsorbate crowds every other, and 4 in RPBE), though two of those were only a Cu precursor's own decomposition. The count stayed at 13 until more of nitrogen's steps were added, which made it 14, but that came after these results had been seen, so the gain is no test. It grew the metal in just 2 of 12 more that had been set aside as poorer tests. It grew a conducting nitride in 2 of 10 that did, and only from 450 °C. Of 28 that gave an oxide, another nitride or nothing, it wrongly grew the conductor in 11 (4 with that crowding), and nothing in 14. With O₂ or O₃ as the only co-reactant, all 12 processes of Co, Cu, Ni and W really gave oxides, but it gave the metal in 7. It was off by a mean 122 K (23% of the absolute temperature; +89 K with its sign) in 11 lowest reported temperatures of growth, most of all on the nitrides, against 79 K for guessing their median. In 11 temperatures of decomposition, many only bounds and none on Cu or Ni, it was off by 264 K (51%; +264 K), or 135 K (26%; +84 K) with graphite, against 66 K. Those figures count as 650 °C the 2 that didn't grow below that, and the 7 that didn't decompose (1 with graphite)."], "members": [{"member": "Mo(110)", "note": "With shared crowding, 0 K. At 400 °C rev-vdW-DF2 favours solid MoSi2 after Si2H6, by 0.58 eV an atom. The model keeps such atoms on top, for another dose to remove, so a real film may be less pure, or that solid. MoCl3 leaves as fast as its vapour pressure in the model allows at 350 °C in rev-vdW-DF2; 350 to 400 °C in r²SCAN+rVV10; 375 to 400 °C in optB88-vdW. That rate is an upper bound, and the pressure can be several powers of ten off, so any etching, onset or end of growth there is unsure.", "rev-vdW-DF2": 25.0, "r²SCAN+rVV10": 0.0, "RPBE": 100.0}, {"member": "Mo(111)", "note": "With shared crowding, 25 K. At 400 °C rev-vdW-DF2 favours solid MoSi2 after Si2H6, by 0.66 eV an atom. The model keeps such atoms on top, for another dose to remove, so a real film may be less pure, or that solid. MoCl3 leaves as fast as its vapour pressure in the model allows at 350 to 425 °C in r²SCAN+rVV10; 375 °C in optB88-vdW. That rate is an upper bound, and the pressure can be several powers of ten off, so any etching, onset or end of growth there is unsure. Such swings need the model's uniform layer, and may not be real.", "rev-vdW-DF2": 50.0, "r²SCAN+rVV10": 0.0, "RPBE": 100.0}, {"member": "Mo(321)", "note": "With shared crowding, 300 K. At 350 °C rev-vdW-DF2 favours solid MoCl2 after MoCl4, by 0.06 eV an atom; and MoSi2 after Si2H6, by 1.06 eV an atom. The model keeps such atoms on top, for another dose to remove, so a real film may be less pure, or that solid. In the model all sites are alike, and each fragment and top has the best place that was found, so on this face every site can act as the step's edge, and the terraces have no paths of their own. MoCl3 leaves as fast as its vapour pressure in the model allows at 350 to 375 °C in r²SCAN+rVV10. That rate is an upper bound, and the pressure can be several powers of ten off, so any etching, onset or end of growth there is unsure.", "rev-vdW-DF2": 125.0, "r²SCAN+rVV10": 0.0, "RPBE": 150.0}, {"member": "Mo₃Si(110)", "rev-vdW-DF2": 0.0, "r²SCAN+rVV10": 0.0, "optB88-vdW": 0.0, "RPBE": 0.0}, {"member": "Mo₅Si₃(110)", "note": "MoCl3 leaves as fast as its vapour pressure in the model allows at 350 to 400 °C in rev-vdW-DF2; 350 to 425 °C in r²SCAN+rVV10; 375 to 425 °C in optB88-vdW. That rate is an upper bound, and the pressure can be several powers of ten off, so any etching, onset or end of growth there is unsure.", "rev-vdW-DF2": 0.0, "r²SCAN+rVV10": 0.0, "optB88-vdW": 0.0, "RPBE": 0.0}, {"member": "hexagonal MoSi₂(10-11)", "note": "At 300 °C rev-vdW-DF2 favours solid MoCl2 after MoCl4, by 0.08 eV an atom. The model keeps such atoms on top, for another dose to remove, so a real film may be less pure, or that solid. Near or below the simulated amounts of Cl*, DFT's layers rebuild the face or react, so their saturation is unsure, and a real face may go on reacting.", "RPBE": 0.0}, {"member": "tetragonal MoSi₂(110)", "note": "MoCl3 leaves as fast as its vapour pressure in the model allows at 350 °C in rev-vdW-DF2; 350 to 450 °C in r²SCAN+rVV10. That rate is an upper bound, and the pressure can be several powers of ten off, so any etching, onset or end of growth there is unsure."}, {"member": "tetragonal MoSi₂(112)", "note": "With shared crowding, 0 K. At 350 °C rev-vdW-DF2 favours solid MoCl2 after MoCl4, by 0.08 eV an atom. The model keeps such atoms on top, for another dose to remove, so a real film may be less pure, or that solid. In rev-vdW-DF2 at 300 to 400 °C a dose converts or removes nearly all of the main solid in the one layer within reach, so with a deeper reach it might go on. Near or below the simulated amounts of Si*, DFT's layers rebuild the face or react, so their saturation is unsure, and a real face may go on reacting.", "rev-vdW-DF2": 125.0, "optB88-vdW": 125.0, "RPBE": 0.0}]}]}